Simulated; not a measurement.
{"series": "Single impacts of Ar at 25 eV on α-cristobalite SiO₂(101) with 4.9 Cl per nm², along the normal", "what_changes": "the aim", "about": "These values are gathered from the members' own records, and the series may have further members that aren't given here. A pair of members is compared in the methods that have both. The methods disagree on it if two put it in opposite orders, each by more than any stated margin, and it's otherwise too close to tell if one is within that margin. Signs are counted likewise. A percentage is null where the mean size is within the margin. Agreement between methods doesn't show that they're right.", "quantities": [{"quantity": "the share of its energy that the projectile takes away, in %", "methods_and_checks": ["Each value is from one trajectory of a neutral atom into a slab at rest, by Born–Oppenheimer dynamics in VASP in the functional that is named. It hasn't been checked against measurements. The periodic cells are small, which can change what leaves and the damage. Such cells were tested against much larger ones with Ar, on a learned potential. Where either cell lost an atom off its top, both lost as many in about 70%. The counts of broken bonds differed by 28% of their mean. Bonds are judged by distance."], "members": [{"member": "a point 0.1 Å from the highest Si atom", "note": "In r²SCAN: The Ar is reflected, and keeps 0.60 eV (2.4% of its energy). Nothing else leaves within 382 fs. Once relaxed, atoms of the slab that have moved by over 1 Å: 1 Si, 1 Cl and 1 O (the deepest began 1.1 Å beneath the host's top). The furthest move is 4.21 Å. Bonds between its remaining atoms that are broken: 1 Si–Cl. New ones: 1 Si–O and 1 Si–Cl (1.86 to 2.20 Å).", "r²SCAN": 2.4}, {"member": "point 1 of an evenly scattered sequence", "note": "In r²SCAN: The Ar is still trapped at the end, and once relaxed lies 2.2 Å beneath the host's top, 2.64 Å from the nearest O. Nothing leaves within 237 fs. Once relaxed, the slab's remaining atoms are within 0.7 Å of their places, and no bond between them is broken or new.", "r²SCAN": 0.0}]}, {"quantity": "the projectile's greatest depth beneath the host's highest atom, in Å", "methods_and_checks": ["Each value is from one trajectory of a neutral atom into a slab at rest, by Born–Oppenheimer dynamics in VASP in the functional that is named. It hasn't been checked against measurements."], "members": [{"member": "a point 0.1 Å from the highest Si atom", "r²SCAN": -1.57}, {"member": "point 1 of an evenly scattered sequence", "r²SCAN": 2.97}]}, {"quantity": "the greatest kinetic energy of any of the slab's atoms, in eV", "methods_and_checks": ["Each value is from one trajectory of a neutral atom into a slab at rest, by Born–Oppenheimer dynamics in VASP in the functional that is named. It hasn't been checked against measurements."], "members": [{"member": "a point 0.1 Å from the highest Si atom", "r²SCAN": 13.36}, {"member": "point 1 of an evenly scattered sequence", "r²SCAN": 6.13}]}, {"quantity": "the potential energy at the step with the greatest force on the projectile, in eV", "methods_and_checks": ["Single points in VASP on structures from one r²SCAN trajectory for each member, counted from the slab at rest and the projectile far away. All the methods share those structures, and what an impact leaves is partly chance, so their agreement doesn't make a jump between members a trend. No such energy has been checked against a measurement."], "members": [{"member": "a point 0.1 Å from the highest Si atom", "r²SCAN": 10.7, "r²SCAN+rVV10": 10.61, "PBEsol": 10.03, "RPBE": 10.78}, {"member": "point 1 of an evenly scattered sequence", "r²SCAN": 7.01, "r²SCAN+rVV10": 6.89, "PBEsol": 6.42, "RPBE": 7.31}], "agreement": {"margin": 0.2, "all methods": {"on_each_member's_sign": {"agree": 2, "disagree": 0}, "on_each_pair's_order": {"agree": 1, "disagree": 0}}, "r²SCAN+rVV10 against r²SCAN": {"on_each_member's_sign": {"agree": 2, "disagree": 0}, "on_each_pair's_order": {"agree": 1, "disagree": 0}, "mean_difference": -0.105, "mean_absolute_difference_as_percent_of_the_mean_size": 1.2, "mean_absolute_difference_in_changes_between_members_as_percent_of_their_mean_size": 0.8}, "PBEsol against r²SCAN": {"on_each_member's_sign": {"agree": 2, "disagree": 0}, "on_each_pair's_order": {"agree": 1, "disagree": 0}, "mean_difference": -0.63, "mean_absolute_difference_as_percent_of_the_mean_size": 7.1, "mean_absolute_difference_in_changes_between_members_as_percent_of_their_mean_size": 2.2}, "RPBE against r²SCAN": {"on_each_member's_sign": {"agree": 2, "disagree": 0}, "on_each_pair's_order": {"agree": 1, "disagree": 0}, "mean_difference": 0.19, "mean_absolute_difference_as_percent_of_the_mean_size": 2.1, "mean_absolute_difference_in_changes_between_members_as_percent_of_their_mean_size": 6.0}}}, {"quantity": "the lasting energy of the relaxed slab and of all that left it, in eV", "methods_and_checks": ["Single points in VASP on structures from one r²SCAN trajectory for each member, counted from the slab at rest and the projectile far away. All the methods share those structures, and what an impact leaves is partly chance, so their agreement doesn't make a jump between members a trend. No such energy has been checked against a measurement. The periodic cells are small, which can change what leaves and the damage. Such cells were tested against much larger ones with Ar, on a learned potential. Where either cell lost an atom off its top, both lost as many in about 70%. The counts of broken bonds differed by 28% of their mean. Bonds are judged by distance."], "members": [{"member": "a point 0.1 Å from the highest Si atom", "r²SCAN": 4.66, "r²SCAN+rVV10": 4.49, "PBEsol": 4.28, "RPBE": 5.28}, {"member": "point 1 of an evenly scattered sequence", "r²SCAN": 1.78, "r²SCAN+rVV10": 1.58, "PBEsol": 1.71, "RPBE": 2.59}], "agreement": {"margin": 0.3, "all methods": {"on_each_member's_sign": {"agree": 2, "disagree": 0}, "on_each_pair's_order": {"agree": 1, "disagree": 0}}, "r²SCAN+rVV10 against r²SCAN": {"on_each_member's_sign": {"agree": 2, "disagree": 0}, "on_each_pair's_order": {"agree": 1, "disagree": 0}, "mean_difference": -0.185, "mean_absolute_difference_as_percent_of_the_mean_size": 5.7, "mean_absolute_difference_in_changes_between_members_as_percent_of_their_mean_size": 1.0}, "PBEsol against r²SCAN": {"on_each_member's_sign": {"agree": 2, "disagree": 0}, "on_each_pair's_order": {"agree": 1, "disagree": 0}, "mean_difference": -0.225, "mean_absolute_difference_as_percent_of_the_mean_size": 7.0, "mean_absolute_difference_in_changes_between_members_as_percent_of_their_mean_size": 10.8}, "RPBE against r²SCAN": {"on_each_member's_sign": {"agree": 2, "disagree": 0}, "on_each_pair's_order": {"agree": 1, "disagree": 0}, "mean_difference": 0.715, "mean_absolute_difference_as_percent_of_the_mean_size": 22.2, "mean_absolute_difference_in_changes_between_members_as_percent_of_their_mean_size": 6.6}}}]}